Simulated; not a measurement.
{"material": "Cmc2₁ Cs₂S₃(010) on I-42m Cu₂ZnGeSe₄(001)", "family": "junctions of semiconductors and insulators", "design": {"substrate": "Cu2ZnGeSe4", "film": "Cs2S3", "fit": 1}, "method": "One abrupt interface between two stoichiometric slabs in vacuum, at 0 K, with the film strained to the substrate. Indices are on the axes of each space group's standard setting. Each crystal was relaxed beforehand in r²SCAN+rVV10 in VASP. The learned potential PET-MAD ranked its faces and endings, and with D3 chose the arrangement, and but for magnetic metals and some other magnets set the film's thinning and inner displacements and each slab's far face, which DFT holds as they are. r²SCAN+rVV10 in our DFT code (PAW, 480 eV, dipole correction) relaxed up to 6 Å on each side of the interface, and the same atoms of each slab alone, for up to three pairs of endings. The values are those of the pair with the highest work of separation less the cost of its two cuts, which is the potential's less what the bare slabs gain in DFT. Band edges are those of the unstrained bulk crystals in HSE06, plus any spin–orbit shift from r²SCAN in VASP, lined up by the atoms' potentials in each slab's middle, and followed to the interface along any field there.", "check_against_measurements": {"summary": "The valence offsets were compared with published measurements on 103 pairs, whatever face was measured, and the conduction offsets on 40, many of them derived from measured gaps. They were 0.91 and 0.93 eV off (root mean square). Half of the valence offsets were within 0.38 eV, but 19 missed by over 1 eV, and the worst by 3.9 eV. Sorted afterwards, those with a face that is said to be made neutral by a partly filled plane, or with a warning of a field, did no better than predicting no change, and those with a gap of over 6 eV were about 1.2 eV off. The work and the dipole are unchecked. About a fifth of the library was added after this comparison: most of its magnets, ordered alloys and semimetals, every crystal of over 24 atoms, and those with Pr, Nd or a noble gas.", "properties": {"valence offset": {"bar": "missed, with a mean error in a change of 0.92 eV, against a bar of 0.35 and 1.76 for predicting no change", "least_change_taken_as_resolved": "0.95 eV"}, "conduction offset": {"bar": "missed, with a mean error in a change of 0.70 eV, against a bar of 0.35 and 1.42 for predicting no change", "least_change_taken_as_resolved": "0.95 eV"}}}, "warnings": ["Nothing tests how far the two crystals would react in time, or whether this interface could be grown. Other faces, endings or oxygen contents can give very different values."], "caution": "Some of these results are doubtful; see the notes after them.", "substrate": {"formula": "Cu2ZnGeSe4", "space_group": "I-42m", "lattice_lengths_A": [5.562, 5.562, 11.136], "face": "(001)", "cells_in_the_ending": 1, "outer_planes_before_relaxing": "Cu, Se₂ at 1.3 Å, ZnGe at 2.8 Å (the cut goes through a plane of Cu₂, and leaves it partly filled, with Cu)", "on_the_relaxed_bare_face": "each element's outermost atom lies at a depth of 0.0 Å for Cu, 0.2 Å for Se, 1.6 Å for Zn and 1.7 Å for Ge", "hse06_gap_eV": 0.8, "r2scan_rvv10_gap_without_spin_orbit_coupling_eV": 0.11, "spin_orbit_coupling_included": true, "bare_ionisation_energy_eV": 5.19, "bare_electron_affinity_eV": 4.39}, "film": {"formula": "Cs2S3", "space_group": "Cmc2_1", "lattice_lengths_A": [7.67, 10.953, 7.985], "face": "(010)", "cells_in_the_ending": 1, "outer_planes_before_relaxing": "Cs, Cs at 0.4 Å, S₂ at 1.1 Å, S at 1.5 Å", "on_the_relaxed_bare_face": "each element's outermost atom lies at a depth of 0.0 Å for Cs and 0.9 Å for S", "note": "The lattice lengths are the unstrained crystal's, and the bare levels the strained film's.", "hse06_gap_eV": 2.42, "r2scan_rvv10_gap_without_spin_orbit_coupling_eV": 1.62, "spin_orbit_coupling_included": true, "bare_ionisation_energy_eV": 3.32, "bare_electron_affinity_eV": 0.91}, "fit": "1 cell of Cs₂S₃(010) on 2 of Cu₂ZnGeSe₄(001), with [100] along [110], in 61.9 Å² and 104 atoms; the film is strained by +2.5% and −1.5% in the plane and −0.6% along its normal", "values": {"valence_offset_eV": 0.04, "conduction_offset_eV": 1.66, "work_of_separation_J_per_m2": 0.5, "shortest_distance_across_A": 2.21, "interface_dipole_eV": -1.82, "alignment": "between types I and II, as the two valence edges are nearly level"}, "standard_errors": {}, "definitions": {"valence_offset_eV": "The film's valence edge less the substrate's.", "conduction_offset_eV": "The film's conduction edge less the substrate's.", "work_of_separation_J_per_m2": "The energy to part the interface into two relaxed slabs, with the film still strained.", "shortest_distance_across_A": "The shortest distance between an atom of the substrate and one of the film.", "interface_dipole_eV": "How far joining raises the film's levels against the substrate's, from where a common vacuum level puts them."}, "search": ["the learned potential PET-MAD, with D3's dispersion, relaxed 32 placings, and has a work of separation of 0.54 J/m² for this one", "Cu₂ZnGeSe₄ ends, before relaxing and in one cell of its face, in Cu, Se₂ at 1.3 Å, ZnGe at 2.8 Å (the cut goes through a plane of Cu₂, and leaves it partly filled, with Cu)", "Cs₂S₃ ends, before relaxing and in one cell of its face, in Cs, Cs at 0.4 Å, S₂ at 1.1 Å, S at 1.5 Å"], "other_endings": [], "bonding": "shortest distance across 2.21 Å (S–Cu, the film's atom first); contacts within 1.17 times their covalent radii and 0.7 Å of both atoms' shortest: S–Cu 1.6 per nm² at 2.21 Å, Cs–Se 6.5 per nm² at 3.59–3.77 Å, Cs–Cu 3.2 per nm² at 3.71–3.73 Å", "structure": {"cell_A": [[5.562, 5.562, 0.0], [-5.562, 5.562, 0.0], [0.0, 0.0, 56.0]], "symbols": "Cu Se Se Zn Ge Se Se Cu Cu Se Se Zn Ge Se Se Cu Cu Se Se Zn Ge Se Se Cu Cu Se Se Zn Ge Se Se Cu Cu Se Se Zn Ge Se Se Cu Cu Se Se Zn Ge Se Se Cu Cu Se Se Zn Ge Se Se Cu Cu Se Se Zn Ge Se Se Cu Cs Cs S S S S S S Cs Cs Cs Cs S S S S S S Cs Cs Cs Cs S S S S S S Cs Cs Cs Cs S S S S S S Cs Cs", "substrate_atoms": 64, "positions_from_the_learned_potential_A": [[2.78, 5.58, 6.66], [1.17, 4.06, 6.85], [-1.16, 7.07, 6.85], [-2.78, 8.34, 8.27], [-0.0, 11.12, 8.33], [4.18, 4.2, 9.76], [-4.19, 6.92, 9.76], [-0.0, 8.34, 11.11], [2.78, 5.56, 11.11], [-1.42, 6.98, 12.45], [1.42, 4.14, 12.45], [5.56, 5.56, 13.89], [2.78, 2.78, 13.89], [1.42, 1.42, 15.33], [4.14, 4.14, 15.33], [2.78, 5.56, 16.67], [-0.0, 8.34, 16.67], [1.36, 4.2, 18.02], [-1.36, 6.92, 18.02], [2.78, 2.78, 19.46], [5.56, 5.56, 19.46], [4.2, 4.2, 20.9], [1.36, 1.36, 20.9], [0.01, 8.35, 22.22], [2.78, 5.57, 22.26], [-1.38, 6.97, 23.56], [1.44, 4.12, 23.61], [-0.0, 0.01, 25.08], [-2.68, 8.34, 25.04], [-3.92, 6.85, 26.49], [4.11, 4.2, 26.52], [-0.0, 2.8, 26.33], [-2.79, 5.58, 6.66], [1.17, 9.62, 6.85], [-1.16, 1.51, 6.85], [2.78, 8.34, 8.27], [-0.0, 5.56, 8.33], [-1.38, 4.2, 9.76], [1.37, 6.92, 9.76], [-0.0, 2.78, 11.11], [-2.78, 5.56, 11.11], [4.14, 6.98, 12.45], [1.42, 9.71, 12.45], [-0.0, 5.56, 13.89], [2.78, 8.34, 13.89], [1.42, 6.98, 15.33], [-1.42, 4.14, 15.33], [-2.78, 5.56, 16.67], [-0.0, 2.78, 16.67], [1.36, 9.76, 18.02], [4.2, 6.92, 18.02], [2.78, 8.34, 19.46], [-0.0, 5.56, 19.46], [-1.36, 4.2, 20.9], [1.36, 6.92, 20.9], [-0.0, 2.78, 22.25], [-2.78, 5.56, 22.25], [-1.44, 1.44, 23.62], [1.37, 9.73, 23.57], [0.01, 5.57, 25.03], [2.67, 8.34, 25.03], [1.45, 6.91, 26.5], [-1.64, 4.31, 26.44], [-0.11, 8.22, 27.7], [0.33, 10.71, 49.34], [-0.7, 6.15, 49.11], [2.58, 5.26, 48.41], [0.21, 2.9, 48.38], [2.22, 3.26, 47.96], [2.19, 8.85, 47.06], [0.17, 8.46, 46.63], [-2.99, 5.3, 46.61], [4.72, 6.3, 45.86], [0.51, 4.98, 45.49], [-2.33, 7.8, 44.05], [1.97, 9.03, 43.65], [-0.25, 2.54, 42.95], [2.99, 5.67, 42.93], [4.98, 6.09, 42.5], [-0.58, 6.1, 41.59], [-2.57, 5.66, 41.15], [-0.25, 8.1, 41.14], [1.98, 3.47, 40.44], [3.24, 7.79, 40.04], [0.46, 10.58, 38.6], [-0.81, 6.25, 38.2], [2.53, 5.32, 37.51], [0.2, 2.89, 37.49], [2.2, 3.31, 37.05], [2.2, 8.88, 36.14], [0.21, 8.44, 35.71], [-3.03, 5.32, 35.69], [4.76, 6.25, 34.99], [0.46, 5.01, 34.6], [-2.25, 7.81, 33.12], [1.89, 9.04, 32.71], [-0.16, 2.55, 32.16], [3.04, 5.68, 32.05], [-0.52, 0.56, 31.65], [-0.52, 6.19, 30.53], [-2.53, 5.79, 30.38], [-0.21, 8.17, 29.89], [1.94, 3.56, 29.41], [-2.22, 2.37, 29.35]], "relaxed_positions_A": [[2.78, 5.58, 6.66], [1.17, 4.06, 6.85], [-1.16, 7.07, 6.85], [-2.78, 8.34, 8.27], [-0.0, 11.12, 8.33], [4.18, 4.2, 9.76], [-4.19, 6.92, 9.76], [0.0, 8.34, 11.11], [2.78, 5.56, 11.11], [-1.42, 6.98, 12.45], [1.42, 4.14, 12.45], [5.56, 5.56, 13.89], [2.78, 2.78, 13.89], [1.42, 1.42, 15.33], [4.14, 4.14, 15.33], [2.78, 5.56, 16.67], [0.0, 8.34, 16.67], [1.36, 4.2, 18.02], [-1.36, 6.92, 18.02], [2.78, 2.78, 19.46], [5.56, 5.56, 19.46], [4.2, 4.2, 20.9], [1.36, 1.36, 20.9], [0.0, 8.34, 22.22], [2.79, 5.56, 22.25], [-1.38, 6.97, 23.55], [1.44, 4.12, 23.58], [-0.01, 0.01, 25.08], [-2.69, 8.35, 25.03], [-3.92, 6.85, 26.49], [4.11, 4.19, 26.51], [-0.0, 2.8, 26.43], [-2.79, 5.58, 6.66], [1.17, 9.62, 6.85], [-1.16, 1.51, 6.85], [2.78, 8.34, 8.27], [-0.0, 5.56, 8.33], [-1.38, 4.2, 9.76], [1.37, 6.92, 9.76], [0.0, 2.78, 11.11], [-2.78, 5.56, 11.11], [4.14, 6.98, 12.45], [1.42, 9.71, 12.45], [0.0, 5.56, 13.89], [2.78, 8.34, 13.89], [1.42, 6.98, 15.33], [-1.42, 4.14, 15.33], [-2.78, 5.56, 16.67], [0.0, 2.78, 16.67], [1.36, 9.76, 18.02], [4.2, 6.92, 18.02], [2.78, 8.34, 19.46], [0.0, 5.56, 19.46], [-1.36, 4.2, 20.9], [1.36, 6.92, 20.9], [-0.01, 2.78, 22.25], [-2.78, 5.56, 22.24], [-1.44, 1.44, 23.6], [1.36, 9.73, 23.56], [0.01, 5.56, 25.02], [2.67, 8.34, 25.02], [1.44, 6.91, 26.49], [-1.64, 4.31, 26.44], [-0.1, 8.23, 27.72], [0.35, 10.71, 49.34], [-0.68, 6.14, 49.11], [2.6, 5.25, 48.41], [0.23, 2.89, 48.38], [2.24, 3.25, 47.97], [2.21, 8.84, 47.06], [0.19, 8.46, 46.64], [-2.97, 5.29, 46.61], [4.74, 6.29, 45.86], [0.53, 4.97, 45.5], [-2.31, 7.79, 44.05], [1.99, 9.02, 43.65], [-0.23, 2.53, 42.96], [3.01, 5.66, 42.94], [5.0, 6.09, 42.5], [-0.56, 6.09, 41.59], [-2.55, 5.66, 41.16], [-0.23, 8.1, 41.14], [2.0, 3.46, 40.44], [3.26, 7.79, 40.05], [0.48, 10.57, 38.61], [-0.79, 6.24, 38.21], [2.55, 5.31, 37.51], [0.22, 2.88, 37.49], [2.22, 3.31, 37.06], [2.22, 8.87, 36.15], [0.23, 8.44, 35.71], [-3.01, 5.32, 35.7], [4.78, 6.24, 35.0], [0.48, 5.01, 34.6], [-2.24, 7.79, 33.15], [1.91, 9.05, 32.74], [-0.15, 2.54, 32.16], [3.04, 5.69, 32.05], [-0.51, 0.54, 31.65], [-0.51, 6.18, 30.55], [-2.53, 5.79, 30.34], [-0.19, 8.17, 29.93], [1.97, 3.56, 29.48], [-2.22, 2.36, 29.39]], "largest_force_eV_per_A": 0.037}, "notes_on_the_results": {"known_limit": "Our DFT code often warns that a k-mesh, which is shifted off Γ, lacks the crystal's symmetry. For 107 bulk crystals with that warning, the HSE06 gaps were within 0.1 eV of VASP's. Its effect on the slabs is untested. ", "warnings": ["Cu₂ZnGeSe₄'s bare levels, and so the dipole, are those of its partly filled plane, and may be far from a real surface's. So may the line-up, where the crystals hardly bond.", "The joined cell has rearranged, moving an atom of Cu in Cu₂ZnGeSe₄ by 1.4 Å, and another search could end elsewhere."]}, "run_times": ["structure search with the learned potential PET-MAD and D3 (104 atoms): 233 s on 16 vCPUs (AMD EPYC).", "r²SCAN+rVV10 potentials and edges of a bulk crystal in our DFT code, 2 runs (8 to 10 atoms): 7 to 9 s each on 16 vCPUs (AMD EPYC, Intel Xeon).", "HSE06 band edges of a bulk crystal in our DFT code, 2 runs (8 to 10 atoms): 12 to 14 s each on 16 vCPUs (AMD EPYC).", "r²SCAN+rVV10 relaxation of a slab in our DFT code, 3 runs (40 to 104 atoms): 40 to 175 s each on 16 vCPUs (AMD EPYC, Intel Xeon).", "r²SCAN+rVV10 single point of a slab in our DFT code, 3 runs (40 to 104 atoms): 47 to 652 s each on 16 vCPUs (AMD EPYC, Intel Xeon)."]}